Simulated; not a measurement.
{"formula": "AuGaTe2", "space_group": "Ibam", "property": "plasma frequency and Fermi velocity", "method": {"name": "r²SCAN+rVV10", "program": "The DFT code and BoltzTraP2 26.3.1", "known_error": "In our tests on 28 metals, its plasma frequencies missed the measured ones by 13% in the median and were mostly too high, most of all in the magnets Fe and FeSn, at 1.7 and 2.6 times the measured."}, "caution": "Some of these results are doubtful; see the notes after them.", "values": {"plasma_frequency_eV": null, "rms_fermi_velocity_1e5_m_per_s": null, "resistivity_times_mean_free_path_1e-16_ohm_m2": null}, "structure": {"cell": {"a": 7.193, "b": 9.606, "c": 6.633}, "sites": [["Au", "4c", 0, 0, 0], ["Ga", "4b", 0.5, 0, 0.25], ["Te", "8j", 0.2017, 0.347, 0]], "relaxed_in": "r²SCAN+rVV10", "starting_structure": "a guess, made by putting other elements into another crystal's structure, and relaxing or resizing it with learned potentials"}, "ground_state": {"method": "r²SCAN+rVV10", "program": "dft", "energy_above_hull_meV_per_atom": 3, "magnetic_order": "none"}, "notes_on_the_results": {"notes": ["BoltzTraP2 interpolated the bands from 3375 irreducible k-points. The sums over the Fermi surface are at 300 K, without spin–orbit coupling. The plasma frequency is Drude's, unscreened. All electrons are taken to have one mean free path λ, which isn't calculated. Correlations that make electrons heavier are left out. The figures below failed a check, so they are only a guide, and aren't given as values.", "The plasma frequency is 0.28 eV along c, 0.16 along a and 0.16 along b, with a root mean square of 0.21. The root-mean-square velocity is 3.13 × 10⁵ m/s. On their own k-mesh, these sums have 0.005 states per eV and atom at the Fermi level.", "The resistivity times λ is 2100 × 10⁻¹⁶ Ω m² along c, 6300 along b and 6800 along a, with a harmonic mean of 3900. A product of over 999 isn't given as a value, since it is only rough, and the k-mesh's noise can make it far too low.", "With under 0.02 states per eV and atom at the Fermi level the sums are unsure, since the k-meshes may miss or misjudge such small pockets of carriers. The valence and conduction bands overlap by next to nothing, if at all, so the number of carriers depends strongly on the temperature.", "A plasma frequency under 0.2 eV may be mostly the k-mesh's noise.", "The remaining notes are on the crystal's structure and ground state.", "The ground state's bands, in r²SCAN+rVV10, touch or overlap only slightly, and that functional can close a real gap."]}, "run_times": {"this_property": ["r²SCAN+rVV10 single point with band energies, 10 runs (8 atoms, 192 k-points): from 9 s (bands at 64 k-points) to 49 s (bands at 1,688 k-points) on 16 vCPUs (AMD EPYC), summing to 3.6 min.", "BoltzTraP2, band interpolation and Boltzmann transport, 4 runs (8 atoms, 2 bands): from 3 s (64 irreducible k-points) to 8 s (1,166 irreducible k-points) on 4 vCPUs (AMD EPYC), summing to 17 s.", "BoltzTraP2, band interpolation and Boltzmann transport (8 atoms, 2 bands, 3,375 irreducible k-points): 37 s on 32 vCPUs (AMD EPYC).", "Together these used 78 vCPU-minutes."]}}